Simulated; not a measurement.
{"property": "segregation of a dopant, solute or vacancy to a planar fault", "host": "Ge", "host_structure": "diamond-cubic", "fault": "intrinsic stacking fault on (1 1 1)", "guest": "Hf on a site of Ge, neutral", "series": ["Guests on sites of Ge at the intrinsic stacking fault on (1 1 1) in diamond-cubic Ge"], "definition": "A segregation energy is that of the cell with the guest at a site, less that with it at the reference, 12.7 Å from the fault's middle. A negative one means that the fault binds the guest. The record is for this charge alone, which needn't be the stable one.", "method": "r²SCAN in VASP 6.6.1, with plane waves and PAW, in a fixed periodic cell of 192 sites, in which the faults lie 26 Å apart and the guest 13.9 Å from its images. The learned potential PET-MAD, which knows no charge, relaxed 20 starts, with the guest or its neighbours pushed off each site. r²SCAN relaxed every atom, from each ideal site, shaken and without symmetry. It took the PAW files Ge and Hf_sv_GW, and our own optimiser moved the atoms. Any Bader charges are critic2's, on VASP's grid, and any moments are within the PAW spheres. The plane waves had a cutoff of 390 eV, with Gaussian smearing of 0.01 eV, and energies are taken to zero width. The k-mesh was 2×2×1, shifted off Γ. Each final structure was run with and without spin, unless it had closed shells and a gap of over 0.4 eV, and the lower state kept. HSE06 and PBEsol repeated the main sites as single points on r²SCAN's structures, at 390 and 390 eV. The structures were scaled by 1.004 for PBEsol, which brings the pure host to that functional's own volume. HSE06 began from r²SCAN's spin, at the one k-point (¼, ¼, ¼) and with a coarser grid for the orbitals, and its energies add r²SCAN's change from those to its own mesh and grid. There is no spin–orbit coupling, and no vibration or temperature. Neighbours are listed out to 3.00 Å, or to 1.22 times the nearest one's distance if that is more. The clean fault's and the perfect crystal's values are from smaller cells, with their own meshes and cutoffs.", "known_errors": "No segregation energy has been checked against a measurement. Wider or longer cells moved ten guests' energies by 0.003 eV (3%) on average, and at most by 0.019. A search with about three times the starts, and harder shakes, changed one of 32 cases drawn at random by over 0.01 eV: an interstitial H, by 0.08. None of those guests had a lone pair. Any checks and tests that are quoted were made in another program, our DFT code, on like cells. On 33 cases in semiconductors, the two programs' segregation energies differed on average by 0.005 eV (2%) in r²SCAN and 0.004 (2%) in HSE06, and at most by 0.04 of 1.5 eV.", "segregation_energy_on_the_site_nearest_the_fault's_middle_eV": {"r2SCAN": -0.221, "HSE06": -0.193, "PBEsol": -0.24}, "agreement": "The methods agree on the sign. They span 0.047, or 22% of their mean size.", "sites": [{"height_ang": -0.41, "segregation_energy_eV": {"r2SCAN": -0.221, "HSE06": -0.193, "PBEsol": -0.24}, "r2SCAN": {"without_the_guest": {"stacking": "hexagonal", "neighbours_ang": "3 Ge at 2.462, 1 Ge at 2.476"}, "neighbours_ang": "1 Ge at 2.602, 3 Ge at 2.608", "move_off_the_site_ang": 0.02, "bader_charge_e": 1.5, "gap_on_a_mesh_that_misses_the_band_edges_eV": 0.83}}, {"height_ang": -2.89, "segregation_energy_eV": {"r2SCAN": -0.155, "HSE06": -0.139, "PBEsol": -0.177}, "r2SCAN": {"without_the_guest": {"stacking": "hexagonal", "neighbours_ang": "3 Ge at 2.460, 1 Ge at 2.476"}, "neighbours_ang": "1 Ge at 2.586, 3 Ge at 2.607", "move_off_the_site_ang": 0.03, "bader_charge_e": 1.5, "gap_on_a_mesh_that_misses_the_band_edges_eV": 0.9}}, {"height_ang": -3.71, "segregation_energy_eV": {"r2SCAN": -0.078}, "r2SCAN": {"without_the_guest": {"stacking": "cubic", "neighbours_ang": "4 Ge at 2.460"}, "neighbours_ang": "3 Ge at 2.604, 1 Ge at 2.620", "move_off_the_site_ang": 0.06, "bader_charge_e": 1.5, "gap_on_a_mesh_that_misses_the_band_edges_eV": 0.79}}, {"height_ang": -10.27, "segregation_energy_eV": {"r2SCAN": -0.004}, "r2SCAN": {"without_the_guest": {"stacking": "cubic", "neighbours_ang": "4 Ge at 2.459"}, "neighbours_ang": "4 Ge at 2.604", "move_off_the_site_ang": 0.0, "bader_charge_e": 1.5, "gap_on_a_mesh_that_misses_the_band_edges_eV": 0.83}}, {"height_ang": -12.73, "role": "the reference", "stands_at_eV": 0.0, "r2SCAN": {"without_the_guest": {"stacking": "cubic", "neighbours_ang": "4 Ge at 2.459"}, "neighbours_ang": "4 Ge at 2.603", "move_off_the_site_ang": 0.01, "bader_charge_e": 1.5, "gap_on_a_mesh_that_misses_the_band_edges_eV": 0.84}}], "change_in_the_fault's_energy_for_each_percent_of_those_sites_mJ_per_m2": {"about": "It's an estimate for dilute guests spread at random, with no segregation. One part sums the energies on the 6 atomic planes of Ge nearest the fault, and is uncertain by about 0.3, from the reference alone. The other is from the clean fault's energies in our DFT code under biaxial strains of ±2%, as each per cent changes the lattice by +0.204%, taken as alike along all axes.", "r2SCAN": -8.5, "its_parts": {"from_the_sites": -10.4, "from_the_lattice": 2.0}}, "relaxation_volume_at_the_reference_from_the_cell's_pressure_r2SCAN_ang3": 14.1, "clean_fault_r2SCAN": {"energy_mJ_per_m2": 77.3, "expansion_along_the_normal_ang": 0.038, "volume_for_each_site_ang3": 22.94}, "perfect_crystal_r2SCAN": {"space_group": "Fd-3m (227)", "unstrained_cell_to_which_the_indices_refer": {"a_ang": 5.68, "b_ang": 5.68, "c_ang": 5.68, "alpha": 90.0, "beta": 90.0, "gamma": 90.0}, "bulk_modulus_at_fixed_shape_and_sites_GPa": 73, "unstrained_gap_on_its_own_denser_mesh_eV": 0.37}, "structures_r2SCAN": {"about": "The atoms are those nearest the guest, in Å from it, with z along the fault's normal.", "cell_ang": [[12.049, -6.957, 0.0], [0.0, 13.913, 0.0], [0.0, 0.0, 26.272]], "at_a_height_of_-0.41_ang": ["Hf 0.000 0.000 0.000", "Ge -0.004 -0.002 -2.602", "Ge 2.132 1.231 0.861", "Ge -2.134 1.229 0.860", "Ge -0.003 -2.463 0.860", "Ge 2.035 3.515 -0.019", "Ge 4.062 0.004 -0.019", "Ge 2.024 -3.525 -0.018", "Ge -4.065 0.004 -0.018", "Ge -2.041 3.516 -0.018", "Ge -2.029 -3.523 -0.019", "Ge 2.043 1.179 3.317", "Ge -0.002 -2.362 3.317", "Ge -2.047 1.179 3.317", "Ge -0.001 -0.001 4.075", "Ge 2.021 1.167 -3.356", "Ge -0.004 -2.341 -3.356", "Ge -2.029 1.168 -3.356"], "at_the_reference": ["Hf 0.000 0.000 0.000", "Ge 0.003 -2.451 -0.876", "Ge 2.124 1.225 -0.875", "Ge -2.122 1.227 -0.876", "Ge 0.003 0.003 2.606", "Ge -2.023 -3.517 -0.007", "Ge -4.057 0.007 -0.006", "Ge 2.037 3.513 -0.007", "Ge 4.061 0.008 -0.007", "Ge -2.034 3.514 -0.007", "Ge -2.025 -1.167 3.323", "Ge 2.027 -3.520 -0.007", "Ge 2.033 -1.168 3.321", "Ge 0.003 2.346 3.321", "Ge 0.002 -2.353 -3.323", "Ge -2.035 1.175 -3.324", "Ge 2.040 1.176 -3.323"]}, "run_times": ["r²SCAN relaxation of the perfect crystal, in VASP (2 atoms): 169 s on 16 vCPUs (AMD EPYC).", "r²SCAN relaxation of a fault, with single points of it and of the perfect crystal, in VASP (16 atoms): 243 s on 32 vCPUs (AMD EPYC).", "a search of a guest's sites and forms on the learned potential PET-MAD (192 atoms): 89 s on 16 vCPUs (Intel Xeon).", "r²SCAN runs of the wide cell without a guest, in VASP, 2 runs (192 atoms): 657 to 1,916 s each on 32 vCPUs (AMD EPYC, Intel Xeon).", "r²SCAN relaxation and single point of a guest at one site, in VASP, 5 runs (192 atoms): 1,478 to 3,142 s each on 32 vCPUs (AMD EPYC, Intel Xeon).", "HSE06 single points on r²SCAN's structures, in VASP, 3 runs (192 atoms): 3,873 to 5,534 s each on 32 vCPUs (AMD EPYC).", "PBEsol search for the perfect crystal's volume, in VASP (2 atoms): 15 s on 16 vCPUs (AMD EPYC).", "PBEsol single points on r²SCAN's structures, in VASP, 3 runs (192 atoms): 251 to 551 s each on 32 vCPUs (AMD EPYC, Intel Xeon)."]}